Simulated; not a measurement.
{"material": "P6₃/mmc Zn(0001) on R-3m CuCrO₂(11-20)", "family": "metals on semiconductors and insulators", "design": {"substrate": "CuCrO2", "film": "Zn", "fit": 1}, "method": "One abrupt interface between two stoichiometric slabs in vacuum, at 0 K, with the film strained to the substrate. Indices are on the axes of each space group's standard setting. Each crystal was relaxed beforehand in r²SCAN+rVV10 in VASP. The learned potential PET-MAD ranked its faces and endings, and with D3 chose the arrangement, and but for magnetic metals and some other magnets set the film's thinning and inner displacements and each slab's far face, which DFT holds as they are. r²SCAN+rVV10 in our DFT code (PAW, 480 eV, dipole correction) relaxed up to 6 Å on each side of the interface, and the same atoms of each slab alone, for up to three pairs of endings. The values are those of the pair with the highest work of separation less the cost of its two cuts, which is the potential's less what the bare slabs gain in DFT. Band edges are those of the unstrained bulk crystals in HSE06, plus any spin–orbit shift from r²SCAN in VASP, lined up by the atoms' potentials in each slab's middle, and followed to the interface along any field there.", "check_against_measurements": {"summary": "The barriers were compared with published measurements on 249 pairs, whatever face was measured and with a pair's two barriers related by its measured gap, and were 0.45 eV off for electrons and 0.53 for holes (root mean square), with the largest misses on wide gaps. Their differences between two substrates under one metal beat predicting none, though for electrons only narrowly without the gaps of over 5 eV, but those between two metals on one substrate didn't: they were 0.44 eV off against 0.38, though 70% of those measured at 0.2 eV or more had the right sign. The works were compared with those of 62 pairs, mostly from liquid drops on ceramics or glass and then raised by 28% (the median by which the solid metals' calculated surface energies exceed their liquids' measured surface tensions), and were 0.76 J/m² too high on average, most of all on nitrides, SiC and diamond, and their differences were worse than predicting none (1.04 against 0.54 J/m²). The dipole is unchecked. Where two metals' barriers were calculated to differ by 0.65 eV or more, the measured difference was typically a third of that, so a ranking of metals is the calculation's, and may not hold in real contacts. The 25 electron barriers that were calculated at 0.6 eV or less, with 1.5 eV or more for holes, were 0.5 eV too low on average. About a fifth of the library was added after this comparison: most of its magnets, ordered alloys and semimetals, every crystal of over 24 atoms, and those with Pr, Nd or a noble gas. Eleven electron barriers with those metals, seven of them Cr's, were then 0.77 eV off, or 0.43 without Cr on BN, which was 2.2 eV too low. Three more were stopped unfinished.", "properties": {"electron barrier": {"bar": "missed, with an error in a change of substrate of 0.63 eV, against a bar of 0.40 and 1.31 for predicting no change", "least_change_taken_as_resolved": "0.65 eV"}, "hole barrier": {"bar": "missed, with an error in a change of substrate of 0.80 eV, against a bar of 0.40 and 1.71 for predicting no change", "least_change_taken_as_resolved": "0.8 eV"}}, "failed": {"a barrier's change between two metals on one substrate": "an error of 0.44 eV, against a bar of 0.40 and 0.38 for predicting no change", "work of separation": "an error in a change of 1.04 J/m², against a bar of 0.45 and 0.54 for predicting no change"}}, "warnings": ["HSE06 can miss a magnet's gap by over 1 eV. It makes those of iron(III)'s and chromium(III)'s oxides too wide, and those of manganese(II)'s compounds too narrow.", "Nothing tests how far the two crystals would react in time, or whether this interface could be grown. Other faces, endings or oxygen contents can give very different values."], "caution": "Some of these results are doubtful; see the notes after them.", "substrate": {"formula": "CuCrO2", "space_group": "R-3m", "lattice_lengths_A": [2.933, 2.933, 17.195], "face": "(11-20)", "cells_in_the_ending": 1, "outer_planes_before_relaxing": "CuCrO₂, CuCrO₂ at 1.5 Å, CuCrO₂ at 3.0 Å", "on_the_relaxed_bare_face": "each element's outermost atom lies at a depth of 0.0 Å for O, 0.1 Å for Cr and 0.1 Å for Cu", "space_group_note": "The group is that without the spins. The cell was relaxed in a magnetic order of lower symmetry.", "hse06_gap_eV": 3.26, "r2scan_rvv10_gap_without_spin_orbit_coupling_eV": 1.89, "spin_orbit_coupling_included": false, "bare_ionisation_energy_eV": 5.49, "bare_electron_affinity_eV": 2.23}, "film": {"formula": "Zn", "space_group": "P6_3/mmc", "lattice_lengths_A": [2.628, 2.628, 4.727], "face": "(0001)", "cells_in_the_ending": 1, "outer_planes_before_relaxing": "Zn, Zn at 2.4 Å", "note": "The lattice lengths are the unstrained crystal's, and the bare levels the strained film's.", "bare_work_function_eV": 4.16}, "fit": "10 cells of Zn(0001) on 2 of CuCrO₂(11-20), with [11-20] along [1-100], in 58.0 Å² and 154 atoms; the film is strained by +1.7% and −4.6% in the plane and +3.5% along its normal", "values": {"electron_barrier_eV": 1.77, "hole_barrier_eV": 1.49, "work_of_separation_J_per_m2": 1.17, "shortest_distance_across_A": 2.04, "interface_dipole_eV": 0.16}, "standard_errors": {}, "definitions": {"electron_barrier_eV": "The substrate's conduction edge less the Fermi level.", "hole_barrier_eV": "The Fermi level less the substrate's valence edge.", "work_of_separation_J_per_m2": "The energy to part the interface into two relaxed slabs, with the film still strained.", "shortest_distance_across_A": "The shortest distance between an atom of the substrate and one of the film.", "interface_dipole_eV": "How far joining raises the film's levels against the substrate's, from where a common vacuum level puts them."}, "search": ["the learned potential PET-MAD, with D3's dispersion, relaxed 32 placings, and has a work of separation of 1.17 J/m² for this one", "CuCrO₂ ends, before relaxing and in one cell of its face, in CuCrO₂, CuCrO₂ at 1.5 Å, CuCrO₂ at 3.0 Å", "Zn ends, before relaxing and in one cell of its face, in Zn, Zn at 2.4 Å", "the potential has no spin, and was given Ga in place of Cr"], "other_endings": [], "bonding": "shortest distance across 2.04 Å (Zn–O, the film's atom first); contacts within 1.17 times their covalent radii and 0.7 Å of both atoms' shortest: Zn–O 5.2 per nm² at 2.04–2.08 Å, Zn–Cr 6.9 per nm² at 2.70–2.82 Å, Zn–Cu 5.2 per nm² at 2.74–2.83 Å", "magnetism": ["bulk CuCrO₂ is antiferromagnetic, with 2.8 µB on Cr, which came lowest from 4 collinear starts in VASP's r²SCAN before it was relaxed, though another nearly ties with it; longer and non-collinear orders weren't tried, and the real crystal's may differ", "in our DFT code's spheres, which differ from VASP's, its magnetic atoms nearest the interface have 2.5 to 2.6 µB on Cr, against 2.3 µB on Cr at the bare face; inside the slab they have 2.4 µB on Cr", "CuCrO₂'s cells are counted as magnetic ones, and its slab's moments needn't cancel", "CuCrO₂'s edges leave out spin–orbit coupling", "with spins started as in the bulk, the joined cell has −6.6 µB, and its parts −6.0"], "moments_of_the_structures_atoms_bohr_magnetons": [0.0, -2.23, -0.02, -0.02, 0.02, 2.34, 0.01, 0.01, -0.01, -2.37, -0.01, -0.01, 0.02, 2.38, -0.0, -0.0, -0.02, -2.38, -0.0, -0.0, 0.02, 2.4, -0.0, -0.0, -0.02, -2.4, 0.0, 0.0, 0.02, 2.4, -0.0, -0.0, -0.02, -2.39, 0.0, 0.0, 0.02, 2.38, -0.0, -0.0, -0.02, -2.38, 0.0, 0.0, 0.01, 2.32, 0.0, -0.01, -0.01, -2.46, -0.01, -0.02, 0.0, -2.23, -0.02, -0.02, 0.02, 2.34, 0.01, 0.01, -0.01, -2.37, -0.01, -0.01, 0.02, 2.38, -0.0, -0.0, -0.02, -2.38, -0.0, -0.0, 0.02, 2.4, -0.0, -0.0, -0.02, -2.4, 0.0, 0.0, 0.02, 2.4, -0.0, -0.0, -0.02, -2.4, 0.0, 0.0, 0.01, 2.39, -0.0, -0.0, -0.02, -2.39, -0.0, -0.0, 0.01, 2.35, -0.0, -0.01, -0.01, -2.59, -0.01, -0.01, -0.0, -0.0, 0.0, 0.0, -0.01, -0.0, 0.0, 0.0, 0.0, 0.0, -0.0, 0.0, 0.0, 0.0, -0.0, -0.0, 0.0, 0.0, -0.0, -0.0, -0.0, 0.0, 0.0, 0.0, -0.0, -0.0, 0.0, 0.0, 0.0, -0.0, -0.0, -0.0, 0.0, 0.0, -0.0, -0.0, 0.0, 0.0, 0.0, 0.0, -0.0, 0.0, -0.0, 0.0, 0.0, -0.0, -0.0, 0.0, 0.0, -0.0], "structure": {"cell_A": [[5.059, 0.0, 0.0], [-1.775, 11.463, 0.0], [0.0, 0.0, 43.2]], "symbols": "Cu Cr O O Cu Cr O O Cu Cr O O Cu Cr O O Cu Cr O O Cu Cr O O Cu Cr O O Cu Cr O O Cu Cr O O Cu Cr O O Cu Cr O O Cu Cr O O Cu Cr O O Cu Cr O O Cu Cr O O Cu Cr O O Cu Cr O O Cu Cr O O Cu Cr O O Cu Cr O O Cu Cr O O Cu Cr O O Cu Cr O O Cu Cr O O Cu Cr O O Cu Cr O O Zn Zn Zn Zn Zn Zn Zn Zn Zn Zn Zn Zn Zn Zn Zn Zn Zn Zn Zn Zn Zn Zn Zn Zn Zn Zn Zn Zn Zn Zn Zn Zn Zn Zn Zn Zn Zn Zn Zn Zn Zn Zn Zn Zn Zn Zn Zn Zn Zn Zn", "substrate_atoms": 104, "positions_from_the_learned_potential_A": [[-0.88, 5.72, 6.85], [0.82, 2.86, 6.9], [2.34, 1.85, 6.71], [4.36, 3.87, 6.71], [1.64, 5.73, 8.33], [3.35, 2.86, 8.09], [-0.07, 1.83, 8.26], [1.72, 3.9, 8.25], [-0.88, 5.73, 9.7], [0.82, 2.86, 9.74], [2.5, 1.86, 9.69], [4.21, 3.87, 9.68], [1.64, 5.73, 11.2], [3.35, 2.87, 11.16], [-0.02, 1.85, 11.2], [1.66, 3.88, 11.2], [4.17, 5.73, 12.66], [0.82, 2.87, 12.66], [2.52, 1.84, 12.66], [4.18, 3.89, 12.66], [1.64, 5.73, 14.15], [3.35, 2.87, 14.15], [-0.01, 1.84, 14.15], [1.65, 3.89, 14.15], [4.17, 5.73, 15.63], [0.82, 2.87, 15.63], [2.52, 1.84, 15.63], [4.18, 3.89, 15.63], [1.64, 5.73, 17.11], [3.35, 2.87, 17.11], [-0.01, 1.84, 17.11], [1.65, 3.89, 17.11], [4.17, 5.73, 18.6], [0.82, 2.87, 18.6], [2.52, 1.84, 18.6], [4.18, 3.89, 18.6], [1.64, 5.73, 20.08], [3.37, 2.86, 20.07], [0.0, 1.85, 20.08], [1.68, 3.88, 20.07], [-0.89, 5.73, 21.55], [0.86, 2.87, 21.55], [2.55, 1.85, 21.54], [4.24, 3.88, 21.54], [1.64, 5.73, 23.01], [3.42, 2.87, 23.03], [0.05, 1.83, 23.03], [1.72, 3.89, 23.05], [4.16, 5.68, 24.4], [0.92, 2.81, 24.51], [2.61, 1.86, 24.43], [4.31, 3.86, 24.44], [0.76, 11.46, 6.85], [2.46, 8.59, 6.9], [-1.07, 7.58, 6.71], [0.95, 9.6, 6.71], [3.28, 11.46, 8.33], [-0.07, 8.59, 8.09], [1.57, 7.56, 8.26], [3.36, 9.63, 8.25], [0.76, 11.46, 9.7], [2.46, 8.6, 9.74], [-0.92, 7.59, 9.69], [0.79, 9.6, 9.68], [-1.77, 11.46, 11.2], [-0.07, 8.6, 11.16], [1.62, 7.58, 11.2], [3.31, 9.61, 11.2], [2.53, 0.0, 12.66], [2.46, 8.6, 12.66], [-0.9, 7.57, 12.66], [0.76, 9.62, 12.66], [0.0, 0.0, 14.15], [-0.07, 8.6, 14.15], [1.63, 7.57, 14.15], [3.29, 9.62, 14.15], [2.53, 0.0, 15.63], [2.46, 8.6, 15.63], [-0.9, 7.57, 15.63], [0.76, 9.62, 15.63], [0.0, 0.0, 17.11], [-0.07, 8.6, 17.11], [1.63, 7.57, 17.11], [3.29, 9.62, 17.11], [2.53, 0.0, 18.6], [2.46, 8.6, 18.6], [-0.9, 7.57, 18.6], [0.76, 9.62, 18.6], [3.28, 11.46, 20.08], [-0.09, 8.6, 20.08], [1.61, 7.58, 20.08], [3.28, 9.61, 20.09], [0.76, 11.46, 21.56], [2.42, 8.59, 21.57], [-0.95, 7.59, 21.56], [0.74, 9.6, 21.57], [-1.77, 11.45, 23.01], [-0.14, 8.58, 23.08], [1.55, 7.57, 23.08], [3.24, 9.61, 23.09], [2.57, 0.04, 24.32], [2.36, 8.6, 24.55], [-1.05, 7.51, 24.42], [0.71, 9.66, 24.45], [1.21, 7.6, 36.49], [2.49, 8.39, 34.05], [1.24, 7.63, 31.68], [2.46, 8.4, 29.39], [1.41, 7.48, 26.91], [2.38, 9.89, 36.49], [-1.4, 10.69, 34.05], [2.4, 9.92, 31.68], [-1.39, 10.67, 29.38], [2.54, 9.82, 27.05], [3.74, 7.6, 36.49], [-0.04, 8.39, 34.05], [3.77, 7.63, 31.68], [-0.12, 8.46, 28.7], [-1.12, 7.46, 26.48], [-0.15, 9.89, 36.49], [1.13, 10.69, 34.05], [-0.13, 9.92, 31.68], [1.12, 10.65, 29.35], [-0.06, 9.93, 26.33], [2.78, 0.72, 36.49], [4.06, 1.52, 34.05], [2.81, 0.75, 31.68], [4.08, 1.52, 29.3], [2.83, 0.63, 27.06], [3.95, 3.01, 36.49], [0.17, 3.81, 34.05], [3.97, 3.05, 31.68], [0.16, 3.8, 29.34], [3.71, 2.87, 26.14], [0.25, 0.72, 36.49], [1.53, 1.52, 34.05], [0.28, 0.75, 31.68], [1.54, 1.48, 29.22], [0.27, 0.71, 26.68], [1.42, 3.01, 36.49], [2.7, 3.81, 34.05], [1.44, 3.05, 31.68], [2.7, 3.8, 29.32], [1.3, 2.99, 27.08], [2.58, 5.3, 36.49], [3.86, 6.1, 34.05], [2.6, 5.34, 31.68], [3.82, 6.14, 29.33], [2.58, 5.2, 26.9], [0.05, 5.3, 36.49], [1.33, 6.1, 34.05], [0.08, 5.34, 31.68], [1.29, 6.15, 29.37], [0.05, 5.25, 27.07]], "relaxed_positions_A": [[-0.88, 5.72, 6.85], [0.82, 2.86, 6.9], [2.34, 1.85, 6.71], [4.36, 3.87, 6.71], [1.64, 5.73, 8.33], [3.35, 2.86, 8.09], [-0.07, 1.83, 8.26], [1.72, 3.9, 8.25], [-0.88, 5.73, 9.7], [0.82, 2.86, 9.74], [2.5, 1.86, 9.69], [4.21, 3.87, 9.68], [1.64, 5.73, 11.2], [3.35, 2.87, 11.16], [-0.02, 1.85, 11.2], [1.66, 3.88, 11.2], [4.17, 5.73, 12.66], [0.82, 2.87, 12.66], [2.52, 1.84, 12.66], [4.18, 3.89, 12.66], [1.64, 5.73, 14.15], [3.35, 2.87, 14.15], [-0.01, 1.84, 14.15], [1.65, 3.89, 14.15], [4.17, 5.73, 15.63], [0.82, 2.87, 15.63], [2.52, 1.84, 15.63], [4.18, 3.89, 15.63], [1.64, 5.73, 17.11], [3.35, 2.87, 17.11], [-0.01, 1.84, 17.11], [1.65, 3.89, 17.11], [4.17, 5.73, 18.6], [0.82, 2.87, 18.6], [2.52, 1.84, 18.6], [4.18, 3.89, 18.6], [1.64, 5.74, 20.08], [3.37, 2.86, 20.07], [0.01, 1.84, 20.08], [1.67, 3.89, 20.07], [-0.88, 5.74, 21.55], [0.86, 2.87, 21.55], [2.55, 1.84, 21.54], [4.22, 3.9, 21.53], [1.63, 5.74, 23.01], [3.41, 2.87, 23.03], [0.06, 1.84, 23.05], [1.71, 3.9, 23.03], [4.16, 5.69, 24.37], [0.92, 2.85, 24.49], [2.58, 1.86, 24.44], [4.3, 3.87, 24.44], [0.76, 11.46, 6.85], [2.46, 8.59, 6.9], [-1.07, 7.58, 6.71], [0.95, 9.6, 6.71], [3.28, 11.46, 8.33], [-0.07, 8.59, 8.09], [1.57, 7.56, 8.26], [3.36, 9.63, 8.25], [0.76, 11.46, 9.7], [2.46, 8.6, 9.74], [-0.92, 7.59, 9.69], [0.79, 9.6, 9.68], [-1.77, 11.46, 11.2], [-0.07, 8.6, 11.16], [1.62, 7.58, 11.2], [3.31, 9.61, 11.2], [2.53, 0.0, 12.66], [2.46, 8.6, 12.66], [-0.9, 7.57, 12.66], [0.76, 9.62, 12.66], [0.0, 0.0, 14.15], [-0.07, 8.6, 14.15], [1.63, 7.57, 14.15], [3.29, 9.62, 14.15], [2.53, 0.0, 15.63], [2.46, 8.6, 15.63], [-0.9, 7.57, 15.63], [0.76, 9.62, 15.63], [0.0, 0.0, 17.11], [-0.07, 8.6, 17.11], [1.63, 7.57, 17.11], [3.29, 9.62, 17.11], [2.53, 0.0, 18.6], [2.46, 8.6, 18.6], [-0.9, 7.57, 18.6], [0.76, 9.62, 18.6], [3.28, 11.46, 20.09], [-0.08, 8.6, 20.09], [1.62, 7.58, 20.08], [3.27, 9.62, 20.09], [0.75, 11.46, 21.56], [2.43, 8.6, 21.58], [-0.93, 7.58, 21.56], [0.73, 9.62, 21.58], [-1.77, 11.47, 23.02], [-0.13, 8.6, 23.08], [1.57, 7.58, 23.06], [3.24, 9.64, 23.06], [2.55, 0.05, 24.32], [2.38, 8.62, 24.55], [-1.05, 7.52, 24.44], [0.71, 9.68, 24.47], [1.22, 7.57, 36.46], [2.5, 8.37, 34.02], [1.25, 7.6, 31.65], [2.48, 8.37, 29.37], [1.37, 7.48, 26.93], [2.39, 9.86, 36.46], [-1.39, 10.66, 34.02], [2.41, 9.9, 31.65], [-1.38, 10.66, 29.35], [2.51, 9.83, 27.06], [3.75, 7.57, 36.46], [-0.03, 8.37, 34.02], [3.78, 7.6, 31.65], [-0.09, 8.42, 28.86], [-1.15, 7.48, 26.51], [-0.14, 9.86, 36.46], [1.14, 10.66, 34.02], [-0.12, 9.9, 31.65], [1.13, 10.64, 29.33], [-0.09, 9.87, 26.34], [2.79, 0.69, 36.46], [4.07, 1.49, 34.02], [2.82, 0.73, 31.65], [4.08, 1.5, 29.27], [2.78, 0.62, 27.04], [3.96, 2.98, 36.46], [0.18, 3.78, 34.02], [3.98, 3.02, 31.65], [0.14, 3.79, 29.34], [3.74, 2.88, 26.18], [0.26, 0.69, 36.46], [1.54, 1.49, 34.02], [0.29, 0.73, 31.65], [1.54, 1.47, 29.29], [0.23, 0.72, 26.67], [1.43, 2.98, 36.46], [2.71, 3.78, 34.02], [1.45, 3.02, 31.65], [2.7, 3.79, 29.35], [1.34, 2.97, 27.16], [2.59, 5.28, 36.46], [3.87, 6.07, 34.02], [2.61, 5.31, 31.65], [3.84, 6.11, 29.3], [2.59, 5.2, 26.9], [0.06, 5.28, 36.46], [1.34, 6.07, 34.02], [0.08, 5.31, 31.65], [1.31, 6.1, 29.32], [0.05, 5.22, 26.99]], "largest_force_eV_per_A": 0.047}, "notes_on_the_results": {"known_limit": "Against measurements of liquid metals on crystals with a gap, this method's works of separation did worse than predicting no change. They are those of ideal, clean faces, and can be many times the measured ones, above all on diamond, SiC and nitrides. "}, "run_times": ["structure search with the learned potential PET-MAD and D3 (154 atoms): 262 s on 16 vCPUs (AMD EPYC).", "r²SCAN+rVV10 potentials and edges of a bulk crystal in our DFT code (8 atoms): 12 s on 16 vCPUs (AMD EPYC).", "HSE06 band edges of a bulk crystal in our DFT code (8 atoms): 13 s on 16 vCPUs (AMD EPYC).", "r²SCAN+rVV10 relaxation of a slab in our DFT code, 3 runs (50 to 154 atoms): 32 to 2,167 s each on 16 vCPUs (AMD EPYC).", "r²SCAN+rVV10 single point of a slab in our DFT code (154 atoms): 699 s on 60 vCPUs (Intel Xeon).", "r²SCAN+rVV10 single point of a slab in our DFT code, 2 runs (50 to 104 atoms): 38 to 269 s each on 16 vCPUs (AMD EPYC)."]}